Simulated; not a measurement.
{"formula": "FrCl4", "space_group": "P1", "property": "band gap", "method": {"name": "HSE06, without phonons or spin–orbit coupling, but for the values that name the coupling", "program": "dft", "known_error": "In our tests on 150 semiconductors to which it gave 1 to 4 eV, HSE06 missed the measured gap by 0.3 eV on average, and was up to about 1 eV too narrow in ionic ones."}, "notes": ["The change that spin–orbit coupling makes to the gap is from HSE06 made self-consistent with it.", "Coordinates of k are in the reciprocal axes of the conventional cell.", "The remaining notes are on the crystal's structure and ground state.", "Nearly all the compounds of Fr from which the hull is built are copies of like elements' compounds, so a missing competing phase is likelier than usual.", "DFT overbinds the Cl₃⁻ ion. In our test of the free ion, Cl⁻ and Cl₂ bind by 1.07 eV in CCSD(T), but by 1.50 in r²SCAN and 1.29 in HSE06. So a crystal that holds it can seem more stable than it is, by about that difference for each ion. In our tests on three salts of Br₃⁻ and I₃⁻, which are measured from the solid halogens, r²SCAN and HSE06 differed by under 0.1 eV, against 0.6 to 0.7 for those of F₃⁻."], "caution": "The crystal's structure or ground state is in some doubt; see the notes after the results.", "structure": {"cell": {"a": 5.441, "b": 6.985, "c": 9.313, "alpha": 94.45, "beta": 91.87, "gamma": 105.21}, "sites": [["Fr", "1a", 0, 0, 0], ["Fr", "1a", 0.523, 0.5825, 0.4972], ["Cl", "1a", 0.1094, 0.8123, 0.3234], ["Cl", "1a", 0.3312, 0.6082, 0.1182], ["Cl", "1a", 0.5118, 0.0699, 0.3206], ["Cl", "1a", 0.5222, 0.4712, 0.9707], ["Cl", "1a", 0.4902, 0.9835, 0.7528], ["Cl", "1a", 0.7773, 0.2922, 0.7428], ["Cl", "1a", 0.8751, 0.2949, 0.3095], ["Cl", "1a", 1.0467, 0.6034, 0.7378]], "relaxed_in": "r²SCAN+rVV10", "starting_structure": "a guess, made by putting other elements into another crystal's structure, with its cell estimated from like compounds, by learned potentials and a fit to DFT's volumes"}, "values": {"band_gap_eV": 3.03, "gap_type": "direct", "valence_top_at": "zone-boundary point k = (0.5, 0, −0.5)", "conduction_bottom_at": "zone-boundary point k = (0.5, 0, −0.5)", "least_direct_gap_eV": 3.03, "band_gap_with_spin_orbit_eV": 3.03, "least_direct_gap_with_spin_orbit_eV": 3.03}, "ground_state": {"method": "r²SCAN+rVV10", "program": "dft", "energy_above_hull_meV_per_atom": 23, "band_gap_eV": 2.43, "band_gap_with_spin_orbit_eV": 2.42, "magnetic_order": "none"}, "notes_on_the_results": {"notes": ["The valence bands are as high at the zone-boundary point k = (0.5, 0, 0), to within 0.01 eV.", "The remaining notes are on the crystal's structure and ground state.", "The crystal's relaxation moved far from the starting structure.", "Another structure of this formula, one built by analogy with a form of CsI₄, in space group P2_1/c, lies 8 meV per atom below the crystal."]}, "run_times": {"this_property": ["HSE06 single point with band energies, 2 runs (10 atoms): 11 s (12 k-points, bands at 3 k-points) and 15 s (32 k-points, bands at 9 k-points) on 16 vCPUs (AMD EPYC).", "HSE06+SOC single point with band energies (10 atoms, 12 k-points, bands at 3 k-points): 4.2 min on 32 vCPUs (AMD EPYC).", "Together these used 2.4 vCPU-hours."]}}